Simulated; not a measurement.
{"formula": "Rb3NbPo4", "space_group": "I-43m", "property": "band gap", "method": {"name": "HSE06, without phonons or spin–orbit coupling, but for the values that name the coupling", "program": "dft", "known_error": "We have no test against measurement on compounds of Po or At, and in our tests on 56 of Tl, Pb or Bi, HSE06 without spin–orbit coupling missed the measured gap by 0.5 eV on average, and was usually too wide."}, "notes": ["The change that spin–orbit coupling makes to the gap is from HSE06 made self-consistent with it.", "In our tests on 16 gaps under 4 eV, HSE06 with the coupling was 0.2 eV narrower than measured on average, and it can be 1 eV narrower in an ionic crystal.", "The remaining notes are on the crystal's structure and ground state.", "Nearly all the compounds of Po from which the hull is built are copies of like elements' compounds, so a missing competing phase is likelier than usual.", "The ground state's two gaps alone don't show whether spin–orbit coupling has inverted the bands."], "structure": {"cell": {"a": 8.878}, "sites": [["Rb", "6b", 0, 0.5, 0.5], ["Nb", "2a", 0, 0, 0], ["Po", "8c", 0.1769, 0.1769, 0.1769]], "relaxed_in": "r²SCAN+rVV10", "starting_structure": "a guess, made by putting other elements into another crystal's structure, with its cell estimated from like compounds, by learned potentials and a fit to DFT's volumes"}, "values": {"band_gap_eV": 1.45, "gap_type": "direct", "valence_top_at": "H", "conduction_bottom_at": "H", "least_direct_gap_eV": 1.45, "band_gap_with_spin_orbit_eV": 0.93, "least_direct_gap_with_spin_orbit_eV": 0.93}, "ground_state": {"method": "r²SCAN+rVV10", "program": "dft", "energy_above_hull_meV_per_atom": 31, "band_gap_eV": 1.07, "band_gap_with_spin_orbit_eV": 0.62, "magnetic_order": "none"}, "run_times": {"this_property": ["HSE06 single point (8 atoms, 4×4×4 k-mesh): 41 s on 16 vCPUs (Intel Xeon).", "HSE06 single point with band energies (8 atoms, 3×3×3 k-mesh, bands at 2 k-points): 24 s on 16 vCPUs (Intel Xeon).", "HSE06+SOC single point with band energies (8 atoms, 3×3×3 k-mesh, bands at 2 k-points): 3.1 min on 32 vCPUs (Intel Xeon).", "Together these used 1.9 vCPU-hours."]}}